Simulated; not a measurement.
{"material": "I4/m Ta₄N₅(100) on Cmc2₁ Ag₂GeS₃(100)", "family": "metals on semiconductors and insulators", "design": {"substrate": "Ag2GeS3", "film": "Ta4N5", "fit": 1}, "method": "One abrupt interface between two stoichiometric slabs in vacuum, at 0 K, with the film strained to the substrate. Indices are on the axes of each space group's standard setting. Each crystal was relaxed beforehand in r²SCAN+rVV10 in VASP. The learned potential PET-MAD ranked its faces and endings, and with D3 chose the arrangement, and but for magnetic metals and some other magnets set the film's thinning and inner displacements and each slab's far face, which DFT holds as they are. r²SCAN+rVV10 in our DFT code (PAW, 480 eV, dipole correction) relaxed up to 6 Å on each side of the interface, and the same atoms of each slab alone, for up to three pairs of endings. The values are those of the pair with the highest work of separation less the cost of its two cuts, which is the potential's less what the bare slabs gain in DFT. Band edges are those of the unstrained bulk crystals in HSE06, plus any spin–orbit shift from r²SCAN in VASP, lined up by the atoms' potentials in each slab's middle, and followed to the interface along any field there.", "check_against_measurements": {"summary": "The barriers were compared with published measurements on 249 pairs, whatever face was measured and with a pair's two barriers related by its measured gap, and were 0.45 eV off for electrons and 0.53 for holes (root mean square), with the largest misses on wide gaps. Their differences between two substrates under one metal beat predicting none, though for electrons only narrowly without the gaps of over 5 eV, but those between two metals on one substrate didn't: they were 0.44 eV off against 0.38, though 70% of those measured at 0.2 eV or more had the right sign. The works were compared with those of 62 pairs, mostly from liquid drops on ceramics or glass and then raised by 28% (the median by which the solid metals' calculated surface energies exceed their liquids' measured surface tensions), and were 0.76 J/m² too high on average, most of all on nitrides, SiC and diamond, and their differences were worse than predicting none (1.04 against 0.54 J/m²). The dipole is unchecked. Where two metals' barriers were calculated to differ by 0.65 eV or more, the measured difference was typically a third of that, so a ranking of metals is the calculation's, and may not hold in real contacts. The 25 electron barriers that were calculated at 0.6 eV or less, with 1.5 eV or more for holes, were 0.5 eV too low on average. About a fifth of the library was added after this comparison: most of its magnets, ordered alloys and semimetals, every crystal of over 24 atoms, and those with Pr, Nd or a noble gas. Eleven electron barriers with those metals, seven of them Cr's, were then 0.77 eV off, or 0.43 without Cr on BN, which was 2.2 eV too low. Three more were stopped unfinished.", "properties": {"electron barrier": {"bar": "missed, with an error in a change of substrate of 0.63 eV, against a bar of 0.40 and 1.31 for predicting no change", "least_change_taken_as_resolved": "0.65 eV"}, "hole barrier": {"bar": "missed, with an error in a change of substrate of 0.80 eV, against a bar of 0.40 and 1.71 for predicting no change", "least_change_taken_as_resolved": "0.8 eV"}}, "failed": {"a barrier's change between two metals on one substrate": "an error of 0.44 eV, against a bar of 0.40 and 0.38 for predicting no change", "work of separation": "an error in a change of 1.04 J/m², against a bar of 0.45 and 0.54 for predicting no change"}}, "known_limit": "Against measurements of liquid metals on crystals with a gap, this method's works of separation did worse than predicting no change. They are those of ideal, clean faces, and can be many times the measured ones, above all on diamond, SiC and nitrides.", "warnings": ["Nothing tests how far the two crystals would react in time, or whether this interface could be grown. Other faces, endings or oxygen contents can give very different values."], "caution": "Some of these results are doubtful; see the notes after them.", "substrate": {"formula": "Ag2GeS3", "space_group": "Cmc2_1", "lattice_lengths_A": [11.71, 6.995, 6.43], "face": "(100)", "cells_in_the_ending": 1, "outer_planes_before_relaxing": "Ag₂S₂, Ge₂S₂ at 1.8 Å", "on_the_relaxed_bare_face": "each element's outermost atom lies at a depth of 0.0 Å for S, 0.7 Å for Ag and 1.9 Å for Ge", "hse06_gap_eV": 1.62, "r2scan_rvv10_gap_without_spin_orbit_coupling_eV": 0.92, "spin_orbit_coupling_included": true, "bare_ionisation_energy_eV": 6.19, "bare_electron_affinity_eV": 4.57}, "film": {"formula": "Ta4N5", "space_group": "I4/m", "lattice_lengths_A": [6.849, 6.849, 4.263], "face": "(100)", "cells_in_the_ending": 1, "outer_planes_before_relaxing": "TaN, TaN at 0.8 Å, TaN at 1.4 Å, TaN at 2.1 Å", "on_the_relaxed_bare_face": "each element's outermost atom lies at a depth of 0.0 Å for N and 0.3 Å for Ta", "note": "The lattice lengths are the unstrained crystal's, and the bare levels the strained film's.", "bare_work_function_eV": 3.6}, "fit": "3 cells of Ta₄N₅(100) on 2 of Ag₂GeS₃(100), with [010] along [010], in 90.0 Å² and 204 atoms; the film is strained by +2.1% and +0.6% in the plane and −0.8% along its normal", "values": {"electron_barrier_eV": 0.1, "hole_barrier_eV": 1.52, "work_of_separation_J_per_m2": 1.82, "shortest_distance_across_A": 2.42, "interface_dipole_eV": -1.07}, "standard_errors": {"electron_barrier_eV": 0.2, "hole_barrier_eV": 0.2, "interface_dipole_eV": 0.2}, "definitions": {"electron_barrier_eV": "The substrate's conduction edge less the Fermi level.", "hole_barrier_eV": "The Fermi level less the substrate's valence edge.", "work_of_separation_J_per_m2": "The energy to part the interface into two relaxed slabs, with the film still strained.", "shortest_distance_across_A": "The shortest distance between an atom of the substrate and one of the film.", "interface_dipole_eV": "How far joining raises the film's levels against the substrate's, from where a common vacuum level puts them.", "standard_errors": "Rough allowances for tied endings, a field in a slab, charge in r²SCAN's bands or a semimetal's gap on the k-mesh. They aren't statistical, and leave out the method's own error."}, "search": ["the learned potential PET-MAD, with D3's dispersion, relaxed 32 placings of 2 pairs of endings, and has a work of separation of 1.75 J/m² for this one", "Ag₂GeS₃ ends, before relaxing and in one cell of its face, in Ag₂S₂, Ge₂S₂ at 1.8 Å", "Ta₄N₅ ends, before relaxing and in one cell of its face, in TaN, TaN at 0.8 Å, TaN at 1.4 Å, TaN at 2.1 Å"], "other_endings": ["in the same DFT with Ta₄N₅ ending in N, TaN at 0.7 Å, TaN at 1.4 Å, TaN at 2.0 Å, which ranks 1.17 J/m² behind: electron barrier 0.17 eV, hole barrier 1.45 eV, dipole −0.39 eV and work of separation 0.65 J/m², with a bare work function of 4.35 eV for Ta₄N₅ and N–Ag nearest across (its joined cell's furthest atom, of Ag, moved 1.17 Å; less sure, for charge in r²SCAN's own bands)"], "bonding": "shortest distance across 2.42 Å (Ta–S, the film's atom first); contacts within 1.17 times their covalent radii and 0.7 Å of both atoms' shortest: Ta–S 7.8 per nm² at 2.42–2.98 Å, Ta–Ag 3.3 per nm² at 2.81–3.64 Å", "structure": {"cell_A": [[0.0, 6.995, 0.0], [-12.861, 0.0, 0.0], [0.0, 0.0, 50.4]], "symbols": "S S Ag Ag Ge Ge S S Ag Ag S S S S Ag Ag Ge Ge S S Ag Ag S S S S Ag Ag Ge Ge S S Ag Ag S S S S Ag Ag Ge Ge S S Ag Ag S S S S Ag Ag Ge Ge S S Ag Ag S S S S Ag Ag Ge Ge S S Ag Ag S S S S Ag Ag Ge Ge S S Ag Ag S S S S Ag Ag Ge Ge S S Ag Ag S S N N Ta N Ta Ta N Ta N N N Ta N Ta Ta N Ta N N N Ta N Ta Ta N Ta N N N Ta N Ta Ta N Ta N N N Ta N Ta Ta N Ta N N N Ta N Ta Ta N Ta N N N Ta N Ta Ta N Ta N N N Ta N Ta Ta N Ta N N N Ta N Ta Ta N Ta N N N Ta N Ta Ta N Ta N N N Ta N Ta Ta N Ta N N N Ta N Ta Ta N Ta N", "substrate_atoms": 96, "positions_from_the_learned_potential_A": [[-5.7, 2.04, 7.17], [-2.49, 4.96, 7.16], [-3.41, 2.77, 7.81], [-0.21, 4.23, 7.81], [-3.01, 5.89, 9.04], [-6.22, 1.11, 9.05], [-5.33, 6.01, 9.11], [-2.12, 0.99, 9.12], [-12.85, 4.48, 10.9], [-3.21, 2.52, 10.89], [-2.47, 4.89, 10.91], [-5.69, 2.11, 10.91], [-5.72, 5.64, 13.08], [-2.5, 1.36, 13.08], [-3.22, 5.96, 13.13], [-0.01, 1.04, 13.13], [-3.03, 2.38, 14.93], [-6.25, 4.62, 14.93], [-5.37, 2.51, 14.93], [-2.15, 4.49, 14.93], [-0.01, 1.04, 16.73], [-3.22, 5.96, 16.73], [-2.5, 1.36, 16.77], [-5.72, 5.64, 16.77], [-5.72, 2.14, 18.94], [-2.5, 4.86, 18.94], [-3.22, 2.46, 18.98], [-0.01, 4.53, 18.98], [-3.03, 5.87, 20.78], [-6.25, 1.12, 20.78], [-5.37, 6.01, 20.78], [-2.15, 0.99, 20.78], [-0.01, 4.53, 22.58], [-3.22, 2.46, 22.58], [-2.5, 4.86, 22.63], [-5.72, 2.14, 22.63], [-5.77, 6.03, 24.67], [-1.86, 1.64, 24.76], [-3.36, 6.66, 24.39], [-12.46, 0.56, 24.74], [-2.78, 2.79, 26.39], [-5.67, 4.81, 26.65], [-4.92, 2.71, 25.82], [-2.33, 5.02, 26.48], [-12.78, 0.89, 27.8], [-2.37, 5.79, 29.01], [-2.27, 1.89, 28.35], [-6.45, 5.57, 29.46], [-12.13, 2.04, 7.17], [-8.92, 4.96, 7.16], [-9.84, 2.77, 7.81], [-6.64, 4.23, 7.81], [-9.44, 5.89, 9.04], [-12.65, 1.11, 9.05], [-11.76, 6.01, 9.11], [-8.55, 0.99, 9.12], [-6.42, 4.48, 10.9], [-9.64, 2.52, 10.89], [-8.9, 4.89, 10.91], [-12.12, 2.11, 10.91], [-12.15, 5.64, 13.08], [-8.93, 1.36, 13.08], [-9.65, 5.96, 13.13], [-6.44, 1.04, 13.13], [-9.46, 2.38, 14.93], [-12.68, 4.62, 14.93], [-11.8, 2.51, 14.93], [-8.59, 4.49, 14.93], [-6.44, 1.04, 16.73], [-9.65, 5.96, 16.73], [-8.93, 1.36, 16.77], [-12.15, 5.64, 16.77], [-12.15, 2.14, 18.94], [-8.93, 4.86, 18.94], [-9.65, 2.46, 18.98], [-6.44, 4.53, 18.98], [-9.46, 5.87, 20.78], [-12.68, 1.12, 20.78], [-11.8, 6.01, 20.78], [-8.59, 0.99, 20.78], [-6.44, 4.53, 22.58], [-9.65, 2.46, 22.58], [-8.93, 4.86, 22.63], [-12.15, 2.14, 22.63], [-11.92, 5.03, 24.88], [-9.74, 1.36, 25.08], [-9.48, 5.83, 25.04], [-7.48, 0.95, 24.07], [-9.27, 2.4, 26.99], [-0.06, 5.57, 26.74], [-11.21, 2.82, 27.97], [-8.09, 4.2, 26.31], [-6.22, 0.69, 26.66], [-8.75, 5.88, 28.0], [-7.98, 1.28, 28.4], [-10.81, 5.72, 29.38], [-6.48, 6.12, 43.24], [-8.63, 1.08, 42.59], [-6.49, 0.91, 42.46], [-6.48, 3.04, 42.2], [-8.63, 2.98, 41.71], [-6.48, 5.06, 41.71], [-8.63, 5.11, 41.25], [-8.63, 0.26, 40.58], [-6.49, 0.09, 40.62], [-8.63, 2.3, 39.91], [-6.49, 4.48, 39.28], [-8.63, 4.34, 39.16], [-8.63, 6.37, 38.49], [-6.49, 6.49, 38.46], [-8.63, 1.48, 37.99], [-6.49, 1.61, 37.84], [-6.49, 3.76, 37.22], [-8.63, 3.55, 37.16], [-6.49, 5.74, 36.52], [-8.63, 0.93, 35.88], [-6.49, 0.72, 35.82], [-6.49, 2.85, 35.19], [-8.64, 2.97, 35.04], [-6.5, 4.95, 34.58], [-8.63, 5.11, 34.51], [-8.64, 0.22, 33.83], [-6.5, 0.01, 33.79], [-8.66, 2.19, 33.1], [-6.5, 4.34, 32.45], [-8.71, 4.19, 32.45], [-8.64, 6.35, 31.79], [-6.48, 6.49, 31.65], [-8.63, 1.51, 31.22], [-6.46, 1.46, 31.05], [-6.48, 3.46, 30.65], [-8.63, 3.49, 30.47], [-10.77, 6.12, 43.24], [-0.06, 1.08, 42.59], [-10.78, 0.91, 42.46], [-10.77, 3.04, 42.2], [-0.05, 2.98, 41.71], [-10.77, 5.06, 41.71], [-0.05, 5.11, 41.25], [-0.06, 0.26, 40.58], [-10.77, 0.09, 40.62], [-0.06, 2.3, 39.91], [-10.77, 4.48, 39.28], [-0.06, 4.34, 39.16], [-0.06, 6.37, 38.49], [-10.77, 6.49, 38.46], [-0.06, 1.48, 37.99], [-10.78, 1.61, 37.84], [-10.78, 3.76, 37.22], [-0.06, 3.55, 37.16], [-10.78, 5.74, 36.52], [-0.06, 0.93, 35.88], [-10.78, 0.72, 35.82], [-10.78, 2.85, 35.19], [-0.05, 2.99, 35.04], [-10.76, 4.95, 34.58], [-0.05, 5.1, 34.49], [-0.04, 0.18, 33.86], [-10.77, 0.02, 33.78], [-0.03, 2.21, 33.14], [-10.8, 4.37, 32.41], [-0.06, 4.22, 32.42], [-0.07, 6.33, 31.74], [-10.78, 6.52, 31.62], [-0.05, 1.49, 31.33], [-10.78, 1.48, 31.0], [-10.82, 3.45, 30.45], [-0.1, 3.44, 30.44], [-2.2, 6.12, 43.24], [-4.34, 1.08, 42.59], [-2.2, 0.91, 42.46], [-2.2, 3.04, 42.2], [-4.34, 2.98, 41.71], [-2.2, 5.06, 41.71], [-4.34, 5.11, 41.25], [-4.34, 0.26, 40.58], [-2.2, 0.09, 40.62], [-4.35, 2.3, 39.91], [-2.2, 4.48, 39.28], [-4.34, 4.34, 39.16], [-4.35, 6.37, 38.49], [-2.2, 6.49, 38.46], [-4.34, 1.48, 37.99], [-2.2, 1.61, 37.84], [-2.2, 3.76, 37.22], [-4.35, 3.55, 37.16], [-2.2, 5.74, 36.52], [-4.34, 0.93, 35.88], [-2.2, 0.72, 35.82], [-2.2, 2.85, 35.2], [-4.35, 2.99, 35.05], [-2.2, 4.94, 34.57], [-4.35, 5.1, 34.52], [-4.35, 0.17, 33.87], [-2.2, 0.01, 33.8], [-4.36, 2.19, 33.16], [-2.19, 4.3, 32.43], [-4.29, 4.21, 32.46], [-4.33, 6.31, 31.78], [-2.19, 6.49, 31.77], [-4.34, 1.46, 31.34], [-2.19, 1.43, 31.14], [-2.23, 3.35, 30.52], [-4.36, 3.4, 30.47]], "relaxed_positions_A": [[-5.7, 2.04, 7.17], [-2.49, 4.96, 7.16], [-3.41, 2.77, 7.81], [-0.21, 4.23, 7.81], [-3.01, 5.89, 9.04], [-6.22, 1.11, 9.05], [-5.33, 6.01, 9.11], [-2.12, 0.99, 9.12], [-12.85, 4.48, 10.9], [-3.21, 2.52, 10.89], [-2.47, 4.89, 10.91], [-5.69, 2.11, 10.91], [-5.72, 5.64, 13.08], [-2.5, 1.36, 13.08], [-3.22, 5.96, 13.13], [-0.01, 1.04, 13.13], [-3.03, 2.38, 14.93], [-6.25, 4.62, 14.93], [-5.37, 2.51, 14.93], [-2.15, 4.49, 14.93], [-0.01, 1.04, 16.73], [-3.22, 5.96, 16.73], [-2.5, 1.36, 16.77], [-5.72, 5.64, 16.77], [-5.72, 2.14, 18.94], [-2.5, 4.86, 18.94], [-3.22, 2.46, 18.98], [-0.01, 4.53, 18.98], [-3.03, 5.87, 20.78], [-6.25, 1.12, 20.78], [-5.37, 6.01, 20.78], [-2.15, 0.99, 20.78], [-0.01, 4.53, 22.58], [-3.22, 2.46, 22.58], [-2.5, 4.86, 22.63], [-5.72, 2.14, 22.63], [-5.76, 6.04, 24.63], [-1.87, 1.68, 24.75], [-3.35, 6.66, 24.4], [-12.49, 0.56, 24.65], [-2.8, 2.82, 26.38], [-5.71, 4.83, 26.63], [-4.94, 2.73, 25.79], [-2.36, 5.06, 26.47], [-12.86, 1.04, 27.77], [-2.36, 5.72, 29.01], [-2.35, 1.88, 28.33], [-6.41, 5.58, 29.49], [-12.13, 2.04, 7.17], [-8.92, 4.96, 7.16], [-9.84, 2.77, 7.81], [-6.64, 4.23, 7.81], [-9.44, 5.89, 9.04], [-12.65, 1.11, 9.05], [-11.76, 6.01, 9.11], [-8.55, 0.99, 9.12], [-6.42, 4.48, 10.9], [-9.64, 2.52, 10.89], [-8.9, 4.89, 10.91], [-12.12, 2.11, 10.91], [-12.15, 5.64, 13.08], [-8.93, 1.36, 13.08], [-9.65, 5.96, 13.13], [-6.44, 1.04, 13.13], [-9.46, 2.38, 14.93], [-12.68, 4.62, 14.93], [-11.8, 2.51, 14.93], [-8.59, 4.49, 14.93], [-6.44, 1.04, 16.73], [-9.65, 5.96, 16.73], [-8.93, 1.36, 16.77], [-12.15, 5.64, 16.77], [-12.15, 2.14, 18.94], [-8.93, 4.86, 18.94], [-9.65, 2.46, 18.98], [-6.44, 4.53, 18.98], [-9.46, 5.87, 20.78], [-12.68, 1.12, 20.78], [-11.8, 6.01, 20.78], [-8.59, 0.99, 20.78], [-6.44, 4.53, 22.58], [-9.65, 2.46, 22.58], [-8.93, 4.86, 22.63], [-12.15, 2.14, 22.63], [-11.92, 5.07, 24.9], [-9.74, 1.4, 25.08], [-9.49, 5.88, 25.08], [-7.47, 0.89, 24.14], [-9.23, 2.39, 27.01], [-0.09, 5.71, 26.72], [-11.16, 2.83, 28.0], [-8.11, 4.23, 26.31], [-6.14, 0.69, 26.72], [-8.75, 5.8, 28.14], [-7.94, 1.25, 28.39], [-10.87, 5.73, 29.43], [-6.49, 6.07, 43.27], [-8.64, 1.03, 42.62], [-6.5, 0.87, 42.49], [-6.49, 3.0, 42.23], [-8.64, 2.94, 41.74], [-6.49, 5.02, 41.74], [-8.64, 5.07, 41.29], [-8.64, 0.21, 40.61], [-6.49, 0.05, 40.65], [-8.64, 2.25, 39.94], [-6.5, 4.43, 39.31], [-8.64, 4.29, 39.19], [-8.64, 6.33, 38.52], [-6.49, 6.44, 38.49], [-8.64, 1.44, 38.02], [-6.5, 1.57, 37.87], [-6.5, 3.71, 37.25], [-8.64, 3.51, 37.19], [-6.5, 5.69, 36.55], [-8.64, 0.88, 35.91], [-6.5, 0.68, 35.85], [-6.5, 2.81, 35.2], [-8.66, 2.94, 35.08], [-6.52, 4.93, 34.63], [-8.62, 5.06, 34.52], [-8.64, 0.19, 33.82], [-6.5, -0.04, 33.82], [-8.65, 2.2, 33.16], [-6.5, 4.34, 32.45], [-8.73, 4.2, 32.42], [-8.63, 6.3, 31.8], [-6.5, 6.54, 31.73], [-8.65, 1.49, 31.27], [-6.47, 1.45, 31.06], [-6.49, 3.46, 30.65], [-8.62, 3.46, 30.43], [-10.78, 6.07, 43.27], [-0.06, 1.03, 42.62], [-10.78, 0.87, 42.49], [-10.78, 3.0, 42.23], [-0.06, 2.94, 41.74], [-10.78, 5.02, 41.74], [-0.06, 5.07, 41.29], [-0.06, 0.21, 40.61], [-10.78, 0.05, 40.65], [-0.07, 2.25, 39.94], [-10.78, 4.43, 39.31], [-0.06, 4.29, 39.19], [-0.07, 6.33, 38.52], [-10.78, 6.44, 38.49], [-0.07, 1.44, 38.02], [-10.78, 1.57, 37.87], [-10.78, 3.71, 37.25], [-0.07, 3.51, 37.19], [-10.78, 5.69, 36.55], [-0.07, 0.88, 35.91], [-10.78, 0.68, 35.85], [-10.8, 2.8, 35.19], [-0.06, 2.94, 35.07], [-10.74, 4.92, 34.63], [-0.06, 5.04, 34.49], [-0.07, 0.11, 33.82], [-10.78, -0.05, 33.84], [-0.06, 2.22, 33.18], [-10.82, 4.37, 32.42], [-0.06, 4.32, 32.35], [-0.07, 6.3, 31.71], [-10.78, 6.56, 31.71], [-0.06, 1.47, 31.38], [-10.79, 1.5, 31.01], [-10.75, 3.46, 30.47], [-0.11, 3.39, 30.5], [-2.2, 6.07, 43.27], [-4.35, 1.03, 42.62], [-2.21, 0.87, 42.49], [-2.21, 3.0, 42.23], [-4.35, 2.94, 41.74], [-2.2, 5.02, 41.74], [-4.35, 5.07, 41.29], [-4.35, 0.21, 40.61], [-2.21, 0.05, 40.65], [-4.35, 2.25, 39.94], [-2.21, 4.43, 39.31], [-4.35, 4.29, 39.19], [-4.35, 6.33, 38.52], [-2.21, 6.44, 38.49], [-4.35, 1.44, 38.02], [-2.21, 1.57, 37.87], [-2.21, 3.71, 37.25], [-4.35, 3.51, 37.19], [-2.21, 5.69, 36.55], [-4.35, 0.88, 35.91], [-2.21, 0.68, 35.85], [-2.19, 2.79, 35.2], [-4.33, 2.95, 35.09], [-2.23, 4.91, 34.64], [-4.37, 5.05, 34.53], [-4.34, 0.12, 33.86], [-2.2, -0.07, 33.85], [-4.35, 2.18, 33.2], [-2.17, 4.35, 32.44], [-4.28, 4.21, 32.43], [-4.36, 6.28, 31.81], [-2.2, 6.53, 31.75], [-4.34, 1.47, 31.38], [-2.2, 1.42, 31.07], [-2.3, 3.38, 30.55], [-4.39, 3.38, 30.43]], "largest_force_eV_per_A": 0.058}, "notes_on_the_results": {"warnings": ["The Fermi level has reached r²SCAN's own conduction band, whose carriers hold it back, so the barriers are less sure. The edges are read just behind the relaxed atoms.", "The joined cell has rearranged, moving an atom of Ag in Ag₂GeS₃ by 1.8 Å, and another search could end elsewhere.", "The crystals have begun to react or mix, and the values include that. These atoms have lost at least half of their shortest bonds to their own crystal, and are bonded to the other: 2 S of Ag₂GeS₃ (from Ge to Ta) and 1 S of Ag₂GeS₃ (from Ag to Ta)."]}, "run_times": ["structure search with the learned potential PET-MAD and D3 (204 atoms): 440 s on 16 vCPUs (AMD EPYC).", "r²SCAN+rVV10 potentials and edges of a bulk crystal in our DFT code (12 atoms): 7 s on 16 vCPUs (AMD EPYC).", "HSE06 band edges of a bulk crystal in our DFT code (12 atoms): 14 s on 16 vCPUs (AMD EPYC).", "r²SCAN+rVV10 relaxation of a slab in our DFT code, 5 runs (96 to 204 atoms): 65 to 1,165 s each on 16 vCPUs (AMD EPYC, Intel Xeon).", "r²SCAN+rVV10 single point of a slab in our DFT code, 2 runs (204 atoms): 491 to 674 s each on 60 vCPUs (AMD EPYC, Intel Xeon).", "r²SCAN+rVV10 single point of a slab in our DFT code, 3 runs (96 to 108 atoms): 120 to 147 s each on 16 vCPUs (AMD EPYC, Intel Xeon)."]}